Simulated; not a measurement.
{"material": "P-3m1 MgAl₂C₂(0001) on P2₁2₁2₁ BaSiO₃(001)", "family": "junctions of semiconductors and insulators", "design": {"substrate": "BaSiO3", "film": "MgAl2C2", "fit": 1}, "method": "One abrupt interface between two stoichiometric slabs in vacuum, at 0 K, with the film strained to the substrate. Indices are on the axes of each space group's standard setting. Each crystal was relaxed beforehand in r²SCAN+rVV10 in VASP. The learned potential PET-MAD ranked its faces and endings, and with D3 chose the arrangement, and but for magnetic metals and some other magnets set the film's thinning and inner displacements and each slab's far face, which DFT holds as they are. r²SCAN+rVV10 in our DFT code (PAW, 480 eV, dipole correction) relaxed up to 6 Å on each side of the interface, and the same atoms of each slab alone, for up to three pairs of endings. The values are those of the pair with the highest work of separation less the cost of its two cuts, which is the potential's less what the bare slabs gain in DFT. Band edges are those of the unstrained bulk crystals in HSE06, plus any spin–orbit shift from r²SCAN in VASP, lined up by the atoms' potentials in each slab's middle, and followed to the interface along any field there.", "check_against_measurements": {"summary": "The valence offsets were compared with published measurements on 103 pairs, whatever face was measured, and the conduction offsets on 40, many of them derived from measured gaps. They were 0.91 and 0.93 eV off (root mean square). Half of the valence offsets were within 0.38 eV, but 19 missed by over 1 eV, and the worst by 3.9 eV. Sorted afterwards, those with a face that is said to be made neutral by a partly filled plane, or with a warning of a field, did no better than predicting no change, and those with a gap of over 6 eV were about 1.2 eV off. The work and the dipole are unchecked. About a fifth of the library was added after this comparison: most of its magnets, ordered alloys and semimetals, every crystal of over 24 atoms, and those with Pr, Nd or a noble gas.", "properties": {"valence offset": {"bar": "missed, with a mean error in a change of 0.92 eV, against a bar of 0.35 and 1.76 for predicting no change", "least_change_taken_as_resolved": "0.95 eV"}, "conduction offset": {"bar": "missed, with a mean error in a change of 0.70 eV, against a bar of 0.35 and 1.42 for predicting no change", "least_change_taken_as_resolved": "0.95 eV"}}}, "warnings": ["Nothing tests how far the two crystals would react in time, or whether this interface could be grown. Other faces, endings or oxygen contents can give very different values."], "substrate": {"formula": "BaSiO3", "space_group": "P2_12_12_1", "lattice_lengths_A": [4.569, 5.577, 12.419], "face": "(001)", "cells_in_the_ending": 1, "outer_planes_before_relaxing": "O, Ba at 0.3 Å, SiO at 1.0 Å, O at 1.5 Å", "on_the_relaxed_bare_face": "each element's outermost atom lies at a depth of 0.0 Å for O, 0.3 Å for Ba and 1.1 Å for Si", "hse06_gap_eV": 6.46, "r2scan_rvv10_gap_without_spin_orbit_coupling_eV": 5.34, "spin_orbit_coupling_included": true, "bare_ionisation_energy_eV": 6.37, "bare_electron_affinity_eV": -0.09}, "film": {"formula": "MgAl2C2", "space_group": "P-3m1", "lattice_lengths_A": [3.366, 3.366, 5.76], "face": "(0001)", "cells_in_the_ending": 1, "outer_planes_before_relaxing": "Al, C at 0.5 Å, Mg at 2.0 Å", "on_the_relaxed_bare_face": "each element's outermost atom lies at a depth of 0.0 Å for Al, 0.4 Å for C and 2.0 Å for Mg", "note": "The lattice lengths are the unstrained crystal's, and the bare levels the strained film's.", "hse06_gap_eV": 2.53, "r2scan_rvv10_gap_without_spin_orbit_coupling_eV": 2.13, "spin_orbit_coupling_included": false, "bare_ionisation_energy_eV": 4.07, "bare_electron_affinity_eV": 1.54}, "fit": "8 cells of MgAl₂C₂(0001) on 3 of BaSiO₃(001), with [1-100] along [010], in 76.4 Å² and 250 atoms; the film is strained by +1.8% and −4.4% in the plane and +0.8% along its normal", "values": {"valence_offset_eV": 4.26, "conduction_offset_eV": 0.32, "work_of_separation_J_per_m2": 0.85, "shortest_distance_across_A": 1.9, "interface_dipole_eV": 1.96, "alignment": "staggered (type II), with the lower conduction edge in BaSiO₃ and the higher valence edge in MgAl₂C₂"}, "standard_errors": {}, "definitions": {"valence_offset_eV": "The film's valence edge less the substrate's.", "conduction_offset_eV": "The film's conduction edge less the substrate's.", "work_of_separation_J_per_m2": "The energy to part the interface into two relaxed slabs, with the film still strained.", "shortest_distance_across_A": "The shortest distance between an atom of the substrate and one of the film.", "interface_dipole_eV": "How far joining raises the film's levels against the substrate's, from where a common vacuum level puts them."}, "search": ["the learned potential PET-MAD, with D3's dispersion, relaxed 32 placings, and has a work of separation of 0.96 J/m² for this one", "BaSiO₃ ends, before relaxing and in one cell of its face, in O, Ba at 0.3 Å, SiO at 1.0 Å, O at 1.5 Å", "MgAl₂C₂ ends, before relaxing and in one cell of its face, in Al, C at 0.5 Å, Mg at 2.0 Å"], "other_endings": [], "bonding": "shortest distance across 1.90 Å (Al–O, the film's atom first); contacts within 1.17 times their covalent radii and 0.7 Å of both atoms' shortest: Al–O 3.9 per nm² at 1.90–1.94 Å, C–Ba 3.9 per nm² at 3.00–3.17 Å, Al–Ba 6.5 per nm² at 3.20–3.36 Å", "structure": {"cell_A": [[0.0, 5.577, 0.0], [-13.708, 0.0, 0.0], [0.0, 0.0, 53.76]], "symbols": "O Ba O Si O O Si O Ba O O Ba O Si O O Si O Ba O O Ba O Si O O Si O Ba O O Ba O Si O O Si O Ba O O Ba O Si O O Si O Ba O O Ba O Si O O Si O Ba O O Ba O Si O O Si O Ba O O Ba O Si O O Si O Ba O O Ba O Si O O Si O Ba O Al C Mg C Al Al C Mg C Al Al C Mg C Al Al C Mg C Al Al C Mg C Al Al C Mg C Al Al C Mg C Al Al C Mg C Al Al C Mg C Al Al C Mg C Al Al C Mg C Al Al C Mg C Al Al C Mg C Al Al C Mg C Al Al C Mg C Al Al C Mg C Al Al C Mg C Al Al C Mg C Al Al C Mg C Al Al C Mg C Al Al C Mg C Al Al C Mg C Al Al C Mg C Al Al C Mg C Al Al C Mg C Al Al C Mg C Al Al C Mg C Al Al C Mg C Al Al C Mg C Al Al C Mg C Al Al C Mg C Al Al C Mg C Al", "substrate_atoms": 90, "positions_from_the_learned_potential_A": [[-5.67, 2.27, 6.76], [-7.88, 3.79, 7.05], [-5.67, 5.15, 7.55], [-5.37, 1.13, 7.82], [-8.3, 1.17, 8.2], [-6.01, 1.52, 9.33], [-7.64, 1.66, 9.64], [-7.93, 3.23, 9.83], [-5.59, 4.53, 10.5], [-7.98, 0.66, 10.85], [-5.73, 3.43, 12.88], [-8.08, 1.76, 13.21], [-5.74, 0.45, 13.79], [-6.04, 4.47, 14.06], [-7.66, 4.36, 14.43], [-5.38, 4.01, 15.52], [-8.33, 3.89, 15.88], [-8.03, 2.34, 16.15], [-5.8, 1.03, 16.74], [-8.01, 4.94, 17.06], [-5.62, 2.03, 19.36], [-7.87, 3.73, 19.36], [-5.67, 5.0, 20.18], [-5.38, 0.96, 20.52], [-8.33, 1.08, 20.76], [-6.14, 1.32, 22.0], [-7.76, 1.61, 22.23], [-7.93, 3.2, 22.3], [-5.61, 4.29, 22.91], [-8.37, 0.73, 23.43], [-1.1, 2.27, 6.76], [-3.31, 3.79, 7.05], [-1.1, 5.15, 7.55], [-0.8, 1.13, 7.82], [-3.73, 1.17, 8.2], [-1.44, 1.52, 9.33], [-3.07, 1.66, 9.64], [-3.36, 3.23, 9.83], [-1.02, 4.53, 10.5], [-3.41, 0.66, 10.85], [-1.16, 3.43, 12.88], [-3.52, 1.76, 13.21], [-1.17, 0.45, 13.79], [-1.47, 4.47, 14.06], [-3.09, 4.36, 14.43], [-0.81, 4.01, 15.52], [-3.76, 3.89, 15.88], [-3.46, 2.34, 16.15], [-1.23, 1.03, 16.74], [-3.44, 4.94, 17.06], [-1.05, 2.18, 19.08], [-3.36, 3.72, 19.36], [-1.21, 5.16, 19.94], [-0.79, 1.1, 20.22], [-3.8, 0.99, 21.03], [-1.41, 1.66, 21.66], [-2.95, 1.66, 22.28], [-3.36, 3.18, 22.47], [-0.96, 4.48, 22.67], [-2.87, 0.66, 23.53], [-10.24, 2.27, 6.76], [-12.45, 3.79, 7.05], [-10.24, 5.15, 7.55], [-9.94, 1.13, 7.82], [-12.87, 1.17, 8.2], [-10.58, 1.52, 9.33], [-12.21, 1.66, 9.64], [-12.5, 3.23, 9.83], [-10.16, 4.53, 10.5], [-12.55, 0.66, 10.85], [-10.3, 3.43, 12.88], [-12.65, 1.76, 13.21], [-10.31, 0.45, 13.79], [-10.61, 4.47, 14.06], [-12.23, 4.36, 14.43], [-9.95, 4.01, 15.52], [-12.89, 3.89, 15.88], [-12.59, 2.34, 16.15], [-10.37, 1.03, 16.74], [-12.58, 4.94, 17.06], [-10.18, 2.14, 19.14], [-12.45, 3.76, 19.29], [-10.23, 5.1, 19.93], [-9.92, 1.05, 20.27], [-12.89, 1.02, 20.65], [-10.62, 1.47, 21.72], [-12.23, 1.64, 22.05], [-12.51, 3.21, 22.11], [-10.21, 4.41, 22.69], [-12.57, 0.69, 23.3], [-3.93, 4.84, 47.0], [-2.21, 0.16, 46.56], [-2.21, 3.98, 44.97], [-3.93, 5.02, 43.4], [-2.21, 0.33, 42.94], [-3.92, 5.03, 41.19], [-2.21, 0.34, 40.72], [-2.21, 4.09, 39.16], [-3.92, 5.05, 37.6], [-2.21, 0.36, 37.13], [-3.92, 5.03, 35.39], [-2.21, 0.34, 34.92], [-2.21, 4.09, 33.35], [-3.92, 5.05, 31.79], [-2.21, 0.36, 31.32], [-3.93, 5.05, 29.59], [-2.21, 0.38, 29.13], [-2.22, 4.28, 27.52], [-3.95, 5.23, 26.1], [-2.35, 0.61, 25.31], [-7.35, 4.84, 47.0], [-5.64, 0.16, 46.56], [-5.64, 3.98, 44.97], [-7.35, 5.02, 43.4], [-5.64, 0.33, 42.94], [-7.35, 5.03, 41.19], [-5.64, 0.34, 40.72], [-5.64, 4.09, 39.16], [-7.35, 5.05, 37.6], [-5.64, 0.36, 37.13], [-7.35, 5.03, 35.39], [-5.64, 0.34, 34.92], [-5.64, 4.09, 33.35], [-7.35, 5.05, 31.79], [-5.64, 0.36, 31.32], [-7.35, 5.05, 29.58], [-5.64, 0.36, 29.15], [-5.63, 4.24, 27.56], [-7.32, 5.25, 26.05], [-5.62, 0.6, 25.71], [-5.64, 2.05, 47.0], [-3.93, 2.95, 46.56], [-3.92, 1.19, 44.97], [-5.64, 2.23, 43.4], [-3.93, 3.12, 42.94], [-5.64, 2.24, 41.19], [-3.92, 3.13, 40.72], [-3.92, 1.3, 39.16], [-5.64, 2.27, 37.6], [-3.92, 3.15, 37.13], [-5.64, 2.24, 35.39], [-3.92, 3.13, 34.92], [-3.92, 1.3, 33.35], [-5.64, 2.27, 31.79], [-3.92, 3.15, 31.32], [-5.64, 2.26, 29.56], [-3.92, 3.15, 29.13], [-3.76, 1.38, 27.61], [-5.63, 2.52, 25.74], [-3.87, 3.35, 25.63], [-10.78, 4.84, 47.0], [-9.07, 0.16, 46.56], [-9.07, 3.98, 44.97], [-10.78, 5.02, 43.4], [-9.07, 0.33, 42.94], [-10.78, 5.03, 41.19], [-9.07, 0.34, 40.72], [-9.07, 4.09, 39.16], [-10.78, 5.05, 37.6], [-9.07, 0.36, 37.13], [-10.78, 5.03, 35.39], [-9.07, 0.34, 34.92], [-9.07, 4.09, 33.35], [-10.78, 5.05, 31.79], [-9.07, 0.36, 31.32], [-10.78, 5.07, 29.57], [-9.07, 0.38, 29.11], [-9.05, 4.3, 27.5], [-10.71, 5.28, 25.66], [-8.9, 0.65, 25.25], [-9.07, 2.05, 47.0], [-7.35, 2.95, 46.56], [-7.35, 1.19, 44.97], [-9.07, 2.23, 43.4], [-7.35, 3.12, 42.94], [-9.07, 2.24, 41.19], [-7.35, 3.13, 40.72], [-7.35, 1.3, 39.16], [-9.07, 2.27, 37.6], [-7.35, 3.15, 37.13], [-9.07, 2.24, 35.39], [-7.35, 3.13, 34.92], [-7.35, 1.3, 33.35], [-9.07, 2.27, 31.79], [-7.35, 3.15, 31.32], [-9.09, 2.29, 29.56], [-7.35, 3.15, 29.12], [-7.52, 1.39, 27.58], [-9.07, 2.46, 26.04], [-7.39, 3.37, 25.63], [-0.5, 4.84, 47.0], [-12.49, 0.16, 46.56], [-12.49, 3.98, 44.97], [-0.5, 5.02, 43.4], [-12.49, 0.33, 42.94], [-0.5, 5.03, 41.19], [-12.49, 0.34, 40.72], [-12.49, 4.09, 39.16], [-0.5, 5.05, 37.6], [-12.49, 0.36, 37.13], [-0.5, 5.03, 35.39], [-12.49, 0.34, 34.92], [-12.49, 4.09, 33.35], [-0.5, 5.05, 31.79], [-12.49, 0.36, 31.32], [-0.5, 5.07, 29.58], [-12.5, 0.37, 29.09], [-12.52, 4.23, 27.57], [-0.54, 5.25, 25.74], [-12.5, 0.6, 25.18], [-12.5, 2.05, 47.0], [-10.78, 2.95, 46.56], [-10.78, 1.19, 44.97], [-12.49, 2.23, 43.4], [-10.78, 3.12, 42.94], [-12.49, 2.24, 41.19], [-10.78, 3.13, 40.72], [-10.78, 1.3, 39.16], [-12.49, 2.27, 37.6], [-10.78, 3.15, 37.13], [-12.49, 2.24, 35.39], [-10.78, 3.13, 34.92], [-10.78, 1.3, 33.35], [-12.49, 2.27, 31.79], [-10.78, 3.15, 31.32], [-12.49, 2.27, 29.54], [-10.79, 3.18, 29.12], [-10.8, 1.36, 27.42], [-12.49, 2.42, 26.07], [-10.8, 3.34, 25.66], [-2.21, 2.05, 47.0], [-0.5, 2.95, 46.56], [-0.5, 1.19, 44.97], [-2.21, 2.23, 43.4], [-0.5, 3.12, 42.94], [-2.21, 2.24, 41.19], [-0.5, 3.13, 40.72], [-0.5, 1.3, 39.16], [-2.21, 2.27, 37.6], [-0.5, 3.15, 37.13], [-2.21, 2.24, 35.39], [-0.5, 3.13, 34.92], [-0.5, 1.3, 33.35], [-2.21, 2.27, 31.79], [-0.5, 3.15, 31.32], [-2.19, 2.29, 29.57], [-0.49, 3.17, 29.13], [-0.47, 1.35, 27.44], [-2.19, 2.44, 26.07], [-0.48, 3.32, 25.66]], "relaxed_positions_A": [[-5.67, 2.27, 6.76], [-7.88, 3.79, 7.05], [-5.67, 5.15, 7.55], [-5.37, 1.13, 7.82], [-8.3, 1.17, 8.2], [-6.01, 1.52, 9.33], [-7.64, 1.66, 9.64], [-7.93, 3.23, 9.83], [-5.59, 4.53, 10.5], [-7.98, 0.66, 10.85], [-5.73, 3.43, 12.88], [-8.08, 1.76, 13.21], [-5.74, 0.45, 13.79], [-6.04, 4.47, 14.06], [-7.66, 4.36, 14.43], [-5.38, 4.01, 15.52], [-8.33, 3.89, 15.88], [-8.03, 2.34, 16.15], [-5.8, 1.03, 16.74], [-8.01, 4.94, 17.06], [-5.61, 2.03, 19.28], [-7.88, 3.76, 19.41], [-5.68, 5.01, 20.08], [-5.38, 0.96, 20.45], [-8.33, 1.08, 20.71], [-6.13, 1.33, 21.92], [-7.76, 1.63, 22.18], [-7.93, 3.22, 22.21], [-5.59, 4.3, 22.91], [-8.34, 0.75, 23.39], [-1.1, 2.27, 6.76], [-3.31, 3.79, 7.05], [-1.1, 5.15, 7.55], [-0.8, 1.13, 7.82], [-3.73, 1.17, 8.2], [-1.44, 1.52, 9.33], [-3.07, 1.66, 9.64], [-3.36, 3.23, 9.83], [-1.02, 4.53, 10.5], [-3.41, 0.66, 10.85], [-1.16, 3.43, 12.88], [-3.52, 1.76, 13.21], [-1.17, 0.45, 13.79], [-1.47, 4.47, 14.06], [-3.09, 4.36, 14.43], [-0.81, 4.01, 15.52], [-3.76, 3.89, 15.88], [-3.46, 2.34, 16.15], [-1.23, 1.03, 16.74], [-3.44, 4.94, 17.06], [-1.05, 2.19, 19.04], [-3.35, 3.75, 19.42], [-1.17, 5.16, 19.83], [-0.78, 1.1, 20.17], [-3.79, 0.97, 20.95], [-1.4, 1.6, 21.62], [-2.96, 1.66, 22.21], [-3.35, 3.2, 22.31], [-0.96, 4.51, 22.73], [-2.93, 0.7, 23.5], [-10.24, 2.27, 6.76], [-12.45, 3.79, 7.05], [-10.24, 5.15, 7.55], [-9.94, 1.13, 7.82], [-12.87, 1.17, 8.2], [-10.58, 1.52, 9.33], [-12.21, 1.66, 9.64], [-12.5, 3.23, 9.83], [-10.16, 4.53, 10.5], [-12.55, 0.66, 10.85], [-10.3, 3.43, 12.88], [-12.65, 1.76, 13.21], [-10.31, 0.45, 13.79], [-10.61, 4.47, 14.06], [-12.23, 4.36, 14.43], [-9.95, 4.01, 15.52], [-12.89, 3.89, 15.88], [-12.59, 2.34, 16.15], [-10.37, 1.03, 16.74], [-12.58, 4.94, 17.06], [-10.16, 2.17, 19.09], [-12.46, 3.79, 19.34], [-10.24, 5.13, 19.83], [-9.92, 1.06, 20.21], [-12.88, 1.06, 20.59], [-10.62, 1.48, 21.66], [-12.23, 1.67, 22.01], [-12.5, 3.24, 22.06], [-10.21, 4.46, 22.73], [-12.58, 0.73, 23.25], [-3.92, 4.83, 47.03], [-2.21, 0.15, 46.58], [-2.21, 3.97, 45.0], [-3.92, 5.01, 43.43], [-2.21, 0.32, 42.96], [-3.92, 5.03, 41.22], [-2.21, 0.34, 40.75], [-2.21, 4.09, 39.18], [-3.92, 5.05, 37.62], [-2.21, 0.36, 37.15], [-3.92, 5.03, 35.41], [-2.21, 0.34, 34.94], [-2.21, 4.09, 33.38], [-3.92, 5.05, 31.82], [-2.21, 0.36, 31.35], [-3.93, 5.05, 29.62], [-2.21, 0.37, 29.14], [-2.26, 4.25, 27.57], [-3.96, 5.25, 26.12], [-2.36, 0.63, 25.31], [-7.35, 4.83, 47.03], [-5.64, 0.15, 46.58], [-5.64, 3.97, 45.0], [-7.35, 5.01, 43.43], [-5.64, 0.32, 42.96], [-7.35, 5.03, 41.22], [-5.64, 0.34, 40.75], [-5.64, 4.09, 39.18], [-7.35, 5.05, 37.62], [-5.64, 0.36, 37.15], [-7.35, 5.03, 35.41], [-5.64, 0.34, 34.94], [-5.64, 4.09, 33.38], [-7.35, 5.05, 31.82], [-5.64, 0.36, 31.35], [-7.34, 5.05, 29.62], [-5.63, 0.36, 29.17], [-5.63, 4.27, 27.57], [-7.32, 5.27, 26.08], [-5.63, 0.64, 25.67], [-5.64, 2.05, 47.03], [-3.92, 2.94, 46.58], [-3.92, 1.18, 45.0], [-5.64, 2.22, 43.43], [-3.92, 3.11, 42.96], [-5.64, 2.24, 41.22], [-3.92, 3.12, 40.75], [-3.92, 1.3, 39.18], [-5.64, 2.26, 37.62], [-3.92, 3.15, 37.15], [-5.64, 2.24, 35.41], [-3.92, 3.12, 34.94], [-3.92, 1.3, 33.38], [-5.64, 2.26, 31.82], [-3.92, 3.15, 31.35], [-5.64, 2.26, 29.58], [-3.91, 3.15, 29.14], [-3.73, 1.37, 27.63], [-5.64, 2.55, 25.55], [-3.87, 3.38, 25.62], [-10.78, 4.83, 47.03], [-9.06, 0.15, 46.58], [-9.06, 3.97, 45.0], [-10.78, 5.01, 43.43], [-9.06, 0.32, 42.96], [-10.78, 5.03, 41.22], [-9.06, 0.34, 40.75], [-9.06, 4.09, 39.18], [-10.78, 5.05, 37.62], [-9.06, 0.36, 37.15], [-10.78, 5.03, 35.41], [-9.06, 0.34, 34.94], [-9.06, 4.09, 33.38], [-10.78, 5.05, 31.82], [-9.06, 0.36, 31.35], [-10.77, 5.07, 29.6], [-9.06, 0.37, 29.13], [-9.0, 4.26, 27.56], [-10.71, 5.3, 25.57], [-8.9, 0.66, 25.25], [-9.07, 2.05, 47.03], [-7.35, 2.94, 46.58], [-7.35, 1.18, 45.0], [-9.06, 2.22, 43.43], [-7.35, 3.11, 42.96], [-9.06, 2.24, 41.22], [-7.35, 3.12, 40.75], [-7.35, 1.3, 39.18], [-9.06, 2.26, 37.62], [-7.35, 3.15, 37.15], [-9.06, 2.24, 35.41], [-7.35, 3.12, 34.94], [-7.35, 1.3, 33.38], [-9.06, 2.26, 31.82], [-7.35, 3.15, 31.35], [-9.09, 2.29, 29.6], [-7.36, 3.15, 29.13], [-7.55, 1.38, 27.61], [-9.07, 2.47, 26.06], [-7.4, 3.39, 25.6], [-0.5, 4.83, 47.03], [-12.49, 0.15, 46.58], [-12.49, 3.97, 45.0], [-0.5, 5.01, 43.43], [-12.49, 0.32, 42.96], [-0.5, 5.03, 41.22], [-12.49, 0.34, 40.75], [-12.49, 4.09, 39.18], [-0.49, 5.05, 37.62], [-12.49, 0.36, 37.15], [-0.5, 5.03, 35.41], [-12.49, 0.34, 34.94], [-12.49, 4.09, 33.38], [-0.49, 5.05, 31.82], [-12.49, 0.36, 31.35], [-0.5, 5.06, 29.61], [-12.49, 0.36, 29.11], [-12.51, 4.17, 27.66], [-0.55, 5.28, 25.65], [-12.5, 0.63, 25.16], [-12.49, 2.05, 47.03], [-10.78, 2.94, 46.58], [-10.78, 1.18, 45.0], [-12.49, 2.22, 43.43], [-10.78, 3.11, 42.96], [-12.49, 2.24, 41.22], [-10.78, 3.12, 40.75], [-10.78, 1.3, 39.18], [-12.49, 2.26, 37.62], [-10.78, 3.15, 37.15], [-12.49, 2.24, 35.41], [-10.78, 3.12, 34.94], [-10.78, 1.3, 33.38], [-12.49, 2.26, 31.82], [-10.78, 3.15, 31.35], [-12.49, 2.25, 29.58], [-10.79, 3.17, 29.14], [-10.81, 1.33, 27.42], [-12.49, 2.44, 26.09], [-10.79, 3.37, 25.68], [-2.21, 2.05, 47.03], [-0.5, 2.94, 46.58], [-0.49, 1.18, 45.0], [-2.21, 2.22, 43.43], [-0.5, 3.11, 42.96], [-2.21, 2.24, 41.22], [-0.5, 3.12, 40.75], [-0.49, 1.3, 39.18], [-2.21, 2.26, 37.62], [-0.5, 3.15, 37.15], [-2.21, 2.24, 35.41], [-0.5, 3.12, 34.94], [-0.49, 1.3, 33.38], [-2.21, 2.26, 31.82], [-0.5, 3.15, 31.35], [-2.18, 2.28, 29.6], [-0.48, 3.17, 29.14], [-0.46, 1.33, 27.44], [-2.2, 2.46, 26.08], [-0.48, 3.35, 25.69]], "largest_force_eV_per_A": 0.013}, "run_times": ["structure search with the learned potential PET-MAD and D3 (250 atoms): 515 s on 16 vCPUs (AMD EPYC).", "r²SCAN+rVV10 potentials and edges of a bulk crystal in our DFT code, 2 runs (5 to 20 atoms): 4 to 14 s each on 16 vCPUs (AMD EPYC).", "HSE06 band edges of a bulk crystal in our DFT code, 2 runs (5 to 20 atoms): 6 to 12 s each on 16 vCPUs (AMD EPYC).", "r²SCAN+rVV10 relaxation of a slab in our DFT code (250 atoms): 3,817 s on 16 vCPUs (Intel Xeon).", "r²SCAN+rVV10 relaxation of a slab in our DFT code, 3 runs (90 to 250 atoms): 94 to 722 s each on 16 vCPUs (Intel Xeon).", "r²SCAN+rVV10 single point of a slab in our DFT code, 3 runs (90 to 250 atoms): 37 to 259 s each on 16 vCPUs (Intel Xeon)."]}